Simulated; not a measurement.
{"material": "P2₁/m TaSe₃(001) on P-4m2 CdZnTe₂(112) [zincblende (110)]", "family": "metals on semiconductors and insulators", "design": {"substrate": "CdZnTe2", "film": "TaSe3", "fit": 1}, "method": "One abrupt interface between two stoichiometric slabs in vacuum, at 0 K, with the film strained to the substrate. Indices are on the axes of each space group's standard setting. Each crystal was relaxed beforehand in r²SCAN+rVV10 in VASP. The learned potential PET-MAD ranked its faces and endings, and with D3 chose the arrangement, and but for magnetic metals and some other magnets set the film's thinning and inner displacements and each slab's far face, which DFT holds as they are. r²SCAN+rVV10 in our DFT code (PAW, 480 eV, dipole correction) relaxed up to 6 Å on each side of the interface, and the same atoms of each slab alone, for up to three pairs of endings. The values are those of the pair with the highest work of separation less the cost of its two cuts, which is the potential's less what the bare slabs gain in DFT. Band edges are those of the unstrained bulk crystals in HSE06, plus any spin–orbit shift from r²SCAN in VASP, lined up by the atoms' potentials in each slab's middle, and followed to the interface along any field there.", "check_against_measurements": {"summary": "The barriers were compared with published measurements on 249 pairs, whatever face was measured and with a pair's two barriers related by its measured gap, and were 0.45 eV off for electrons and 0.53 for holes (root mean square), with the largest misses on wide gaps. Their differences between two substrates under one metal beat predicting none, though for electrons only narrowly without the gaps of over 5 eV, but those between two metals on one substrate didn't: they were 0.44 eV off against 0.38, though 70% of those measured at 0.2 eV or more had the right sign. The works were compared with those of 62 pairs, mostly from liquid drops on ceramics or glass and then raised by 28% (the median by which the solid metals' calculated surface energies exceed their liquids' measured surface tensions), and were 0.76 J/m² too high on average, most of all on nitrides, SiC and diamond, and their differences were worse than predicting none (1.04 against 0.54 J/m²). The dipole is unchecked. Where two metals' barriers were calculated to differ by 0.65 eV or more, the measured difference was typically a third of that, so a ranking of metals is the calculation's, and may not hold in real contacts. The 25 electron barriers that were calculated at 0.6 eV or less, with 1.5 eV or more for holes, were 0.5 eV too low on average. About a fifth of the library was added after this comparison: most of its magnets, ordered alloys and semimetals, every crystal of over 24 atoms, and those with Pr, Nd or a noble gas. Eleven electron barriers with those metals, seven of them Cr's, were then 0.77 eV off, or 0.43 without Cr on BN, which was 2.2 eV too low. Three more were stopped unfinished.", "properties": {"electron barrier": {"bar": "missed, with an error in a change of substrate of 0.63 eV, against a bar of 0.40 and 1.31 for predicting no change", "least_change_taken_as_resolved": "0.65 eV"}, "hole barrier": {"bar": "missed, with an error in a change of substrate of 0.80 eV, against a bar of 0.40 and 1.71 for predicting no change", "least_change_taken_as_resolved": "0.8 eV"}}, "failed": {"a barrier's change between two metals on one substrate": "an error of 0.44 eV, against a bar of 0.40 and 0.38 for predicting no change", "work of separation": "an error in a change of 1.04 J/m², against a bar of 0.45 and 0.54 for predicting no change"}}, "known_limit": "Against measurements of liquid metals on crystals with a gap, this method's works of separation did worse than predicting no change. They are those of ideal, clean faces, and can be many times the measured ones, above all on diamond, SiC and nitrides.", "warnings": ["CdZnTe₂ is a small ordered cell, which stands for a crystal whose mixed atoms are usually disordered. Its gap and band edges may differ from a random one's by a few tenths of an eV.", "Nothing tests how far the two crystals would react in time, or whether this interface could be grown. Other faces, endings or oxygen contents can give very different values."], "substrate": {"formula": "CdZnTe2", "space_group": "P-4m2", "lattice_lengths_A": [4.431, 4.431, 6.381], "face": "(112)", "cells_in_the_ending": 1, "outer_planes_before_relaxing": "CdZnTe₂, CdZnTe₂ at 2.3 Å", "on_the_relaxed_bare_face": "each element's outermost atom lies at a depth of 0.0 Å for Te, 0.9 Å for Cd and 0.9 Å for Zn", "hse06_gap_eV": 1.53, "r2scan_rvv10_gap_without_spin_orbit_coupling_eV": 1.36, "spin_orbit_coupling_included": true, "bare_ionisation_energy_eV": 5.37, "bare_electron_affinity_eV": 3.84}, "film": {"formula": "TaSe3", "space_group": "P2_1/m", "lattice_lengths_A": [9.876, 3.516, 10.539], "face": "(001)", "cells_in_the_ending": 1, "outer_planes_before_relaxing": "Se, Se₂ at 0.6 Å, Ta at 1.1 Å, Ta at 2.5 Å", "on_the_relaxed_bare_face": "each element's outermost atom lies at a depth of 0.0 Å for Se and 1.4 Å for Ta", "note": "The lattice lengths are the unstrained crystal's, and the bare levels the strained film's.", "bare_work_function_eV": 5.68}, "fit": "3 cells of TaSe₃(001) on 2 of CdZnTe₂(112), with [010] along [20-1], in 112.1 Å² and 176 atoms; the film is strained by +4.2% and +3.2% in the plane and −1.3% along its normal", "values": {"electron_barrier_eV": 0.97, "hole_barrier_eV": 0.56, "work_of_separation_J_per_m2": 0.21, "shortest_distance_across_A": 2.55, "interface_dipole_eV": 0.87}, "standard_errors": {}, "definitions": {"electron_barrier_eV": "The substrate's conduction edge less the Fermi level.", "hole_barrier_eV": "The Fermi level less the substrate's valence edge.", "work_of_separation_J_per_m2": "The energy to part the interface into two relaxed slabs, with the film still strained.", "shortest_distance_across_A": "The shortest distance between an atom of the substrate and one of the film.", "interface_dipole_eV": "How far joining raises the film's levels against the substrate's, from where a common vacuum level puts them."}, "search": ["the learned potential PET-MAD, with D3's dispersion, relaxed 32 placings, and has a work of separation of 0.29 J/m² for this one", "CdZnTe₂ ends, before relaxing and in one cell of its face, in CdZnTe₂, CdZnTe₂ at 2.3 Å", "TaSe₃ ends, before relaxing and in one cell of its face, in Se, Se₂ at 0.6 Å, Ta at 1.1 Å, Ta at 2.5 Å", "CdZnTe₂'s indices are on its ordered cell's axes, and its (112) is the (110) face of its parent zincblende"], "other_endings": [], "bonding": "shortest distance across 2.55 Å (Se–Zn, the film's atom first); contacts within 1.17 times their covalent radii and 0.7 Å of both atoms' shortest: Se–Zn 0.9 per nm² at 2.55 Å, Se–Te 0.9 per nm² at 2.78 Å, Se–Cd 0.9 per nm² at 2.87 Å", "structure": {"cell_A": [[6.266, 8.943, 0.0], [-6.266, 8.943, 0.0], [0.0, 0.0, 56.0]], "symbols": "Te Cd Zn Te Te Cd Zn Te Te Cd Zn Te Te Cd Zn Te Te Cd Zn Te Te Cd Zn Te Te Cd Zn Te Te Cd Zn Te Te Cd Zn Te Te Cd Zn Te Te Cd Zn Te Te Cd Zn Te Te Cd Zn Te Te Cd Zn Te Te Cd Zn Te Te Cd Zn Te Te Cd Zn Te Te Cd Zn Te Te Cd Zn Te Te Cd Zn Te Se Se Se Ta Ta Se Se Se Se Se Se Ta Ta Se Se Se Se Se Se Ta Ta Se Se Se Se Se Se Ta Ta Se Se Se Se Se Se Ta Ta Se Se Se Se Se Se Ta Ta Se Se Se Se Se Se Ta Ta Se Se Se Se Se Se Ta Ta Se Se Se Se Se Se Ta Ta Se Se Se Se Se Se Ta Ta Se Se Se Se Se Se Ta Ta Se Se Se Se Se Se Ta Ta Se Se Se", "substrate_atoms": 80, "positions_from_the_learned_potential_A": [[1.54, 8.49, 7.2], [-3.59, 10.87, 8.01], [2.69, 6.33, 8.05], [1.32, 4.25, 7.36], [-1.54, 15.25, 9.64], [0.09, 8.62, 9.6], [0.02, 4.15, 9.64], [-1.52, 10.94, 9.84], [1.56, 4.1, 11.82], [3.13, 6.42, 11.94], [-3.13, 10.89, 11.94], [1.57, 8.75, 12.03], [-1.57, 10.84, 14.08], [0.0, 4.23, 14.17], [-0.0, 8.7, 14.17], [-1.57, 15.5, 14.27], [1.57, 8.65, 16.32], [-3.13, 10.98, 16.41], [3.13, 6.5, 16.41], [1.57, 4.36, 16.5], [-1.57, 15.39, 18.55], [-0.0, 8.78, 18.64], [0.0, 4.31, 18.64], [-1.57, 11.11, 18.74], [1.57, 4.26, 20.79], [3.13, 6.59, 20.88], [-3.13, 11.06, 20.88], [1.57, 8.92, 20.97], [-1.58, 11.02, 23.03], [-0.04, 4.37, 23.07], [-0.06, 8.86, 23.06], [-1.48, 15.63, 23.11], [1.6, 8.85, 25.13], [-3.25, 11.08, 25.32], [3.18, 6.73, 25.18], [1.63, 4.55, 25.33], [4.33, 6.72, 27.46], [-0.04, 17.72, 27.62], [-0.34, 4.46, 27.0], [-1.52, 11.19, 27.59], [-4.73, 8.49, 7.2], [2.68, 10.87, 8.01], [-3.58, 6.33, 8.05], [1.32, 13.19, 7.36], [-1.54, 6.3, 9.64], [0.09, 17.56, 9.6], [0.02, 13.09, 9.64], [4.75, 10.94, 9.84], [1.56, 13.04, 11.82], [-3.13, 6.42, 11.94], [3.13, 10.89, 11.94], [-4.7, 8.75, 12.03], [4.7, 10.84, 14.08], [-0.0, 13.17, 14.17], [-0.0, 17.64, 14.17], [-1.57, 6.56, 14.27], [-4.7, 8.65, 16.32], [3.13, 10.98, 16.41], [-3.13, 6.5, 16.41], [1.57, 13.31, 16.5], [-1.57, 6.45, 18.55], [-0.0, 17.72, 18.64], [0.0, 13.25, 18.64], [4.7, 11.11, 18.74], [1.57, 13.2, 20.79], [-3.13, 6.59, 20.88], [3.13, 11.06, 20.88], [-4.7, 8.92, 20.97], [4.65, 10.99, 23.06], [0.09, 13.29, 23.19], [0.01, 17.82, 23.12], [-1.61, 6.7, 23.25], [-4.72, 8.74, 25.28], [3.2, 11.16, 25.51], [-3.14, 6.61, 25.46], [1.5, 13.43, 25.62], [-1.77, 6.48, 27.73], [-0.35, 8.7, 27.04], [-0.35, 13.64, 27.55], [-1.44, 2.29, 27.77], [1.12, 6.12, 48.8], [-2.67, 13.33, 48.06], [-1.46, 10.27, 47.86], [1.03, 3.96, 47.38], [-1.08, 12.22, 46.13], [1.28, 6.0, 45.73], [-0.58, 9.64, 45.59], [-3.63, 11.78, 45.41], [-1.15, 12.27, 43.4], [2.06, 5.47, 43.27], [0.18, 9.11, 43.05], [-3.69, 11.83, 42.69], [0.46, 11.12, 41.35], [2.91, 4.92, 40.97], [-2.13, 10.72, 40.73], [0.77, 8.67, 40.29], [0.24, 11.26, 38.57], [1.06, 6.23, 38.13], [-3.99, 12.03, 37.88], [0.56, 8.81, 37.51], [2.62, 5.12, 36.17], [0.84, 10.82, 35.81], [-3.13, 11.47, 35.58], [0.08, 4.69, 35.46], [2.57, 5.17, 33.45], [1.57, 10.29, 33.33], [-2.32, 10.88, 32.99], [0.04, 4.74, 32.71], [-2.04, 13.08, 31.53], [2.43, 9.68, 30.99], [1.66, 3.61, 30.76], [-1.95, 10.71, 30.32], [3.2, 9.1, 48.8], [-0.58, 16.31, 48.06], [0.62, 13.25, 47.86], [3.12, 6.94, 47.38], [1.0, 15.2, 46.13], [3.37, 8.99, 45.73], [1.51, 12.62, 45.59], [-1.54, 14.76, 45.41], [0.94, 15.25, 43.4], [4.15, 8.45, 43.27], [2.27, 12.09, 43.05], [-1.6, 14.81, 42.69], [2.55, 14.1, 41.35], [5.0, 7.9, 40.97], [-0.04, 13.7, 40.73], [2.85, 11.65, 40.29], [2.33, 14.24, 38.57], [3.14, 9.21, 38.13], [-1.9, 15.01, 37.88], [2.64, 11.79, 37.51], [4.71, 8.1, 36.17], [-3.33, 4.86, 35.81], [-1.04, 14.45, 35.58], [2.17, 7.67, 35.46], [4.64, 8.15, 33.44], [-2.55, 4.34, 33.28], [-0.22, 13.94, 33.13], [2.09, 7.73, 32.74], [-0.03, 16.01, 31.46], [-1.73, 3.74, 30.99], [3.69, 6.61, 30.83], [0.06, 13.75, 30.06], [-0.97, 3.14, 48.8], [-4.76, 10.34, 48.06], [-3.55, 7.29, 47.86], [5.21, 9.92, 47.38], [-3.17, 9.24, 46.13], [-0.81, 3.02, 45.73], [-2.67, 6.66, 45.59], [-5.72, 8.8, 45.41], [-3.23, 9.29, 43.4], [-0.03, 2.49, 43.27], [-1.91, 6.13, 43.05], [-5.78, 8.85, 42.69], [-1.63, 8.14, 41.35], [0.82, 1.94, 40.97], [-4.21, 7.74, 40.73], [-1.32, 5.69, 40.29], [-1.84, 8.28, 38.57], [-1.03, 3.25, 38.13], [-6.08, 9.05, 37.88], [-1.53, 5.82, 37.51], [0.53, 2.13, 36.17], [-1.25, 7.84, 35.81], [-5.22, 8.49, 35.58], [4.26, 10.65, 35.46], [0.45, 2.18, 33.42], [-0.49, 7.3, 33.32], [-4.4, 7.94, 33.02], [4.13, 10.71, 32.73], [-4.31, 9.98, 31.44], [0.42, 6.68, 30.99], [5.67, 9.6, 30.84], [-4.52, 8.03, 29.71]], "relaxed_positions_A": [[1.54, 8.49, 7.2], [-3.59, 10.87, 8.01], [2.69, 6.33, 8.05], [1.32, 4.25, 7.36], [-1.54, 15.25, 9.64], [0.09, 8.62, 9.6], [0.02, 4.15, 9.64], [-1.52, 10.94, 9.84], [1.56, 4.1, 11.82], [3.13, 6.42, 11.94], [-3.13, 10.89, 11.94], [1.57, 8.75, 12.03], [-1.57, 10.84, 14.08], [0.0, 4.23, 14.17], [0.0, 8.7, 14.17], [-1.57, 15.5, 14.27], [1.57, 8.65, 16.32], [-3.13, 10.98, 16.41], [3.13, 6.5, 16.41], [1.57, 4.36, 16.5], [-1.57, 15.39, 18.55], [0.0, 8.78, 18.64], [0.0, 4.31, 18.64], [-1.57, 11.11, 18.74], [1.57, 4.26, 20.79], [3.13, 6.59, 20.88], [-3.13, 11.06, 20.88], [1.57, 8.92, 20.97], [-1.6, 11.01, 23.06], [-0.04, 4.35, 23.07], [-0.07, 8.86, 23.05], [-1.47, 15.63, 23.1], [1.59, 8.85, 25.11], [-3.26, 11.05, 25.35], [3.18, 6.73, 25.14], [1.63, 4.54, 25.33], [4.26, 6.73, 27.45], [-0.08, 17.71, 27.58], [-0.34, 4.43, 26.99], [-1.47, 11.16, 27.6], [-4.73, 8.49, 7.2], [2.68, 10.87, 8.01], [-3.58, 6.33, 8.05], [1.32, 13.19, 7.36], [-1.54, 6.3, 9.64], [0.09, 17.56, 9.6], [0.02, 13.09, 9.64], [4.75, 10.94, 9.84], [1.56, 13.04, 11.82], [-3.13, 6.42, 11.94], [3.13, 10.89, 11.94], [-4.7, 8.75, 12.03], [4.7, 10.84, 14.08], [0.0, 13.17, 14.17], [0.0, 17.64, 14.17], [-1.57, 6.56, 14.27], [-4.7, 8.65, 16.32], [3.13, 10.98, 16.41], [-3.13, 6.5, 16.41], [1.57, 13.31, 16.5], [-1.57, 6.45, 18.55], [0.0, 17.72, 18.64], [0.0, 13.25, 18.64], [4.7, 11.11, 18.74], [1.57, 13.2, 20.79], [-3.13, 6.59, 20.88], [3.13, 11.06, 20.88], [-4.7, 8.92, 20.97], [4.65, 10.99, 23.06], [0.09, 13.28, 23.19], [0.0, 17.82, 23.12], [-1.6, 6.68, 23.24], [-4.72, 8.7, 25.28], [3.2, 11.16, 25.51], [-3.11, 6.58, 25.46], [1.49, 13.43, 25.63], [-1.77, 6.44, 27.74], [-0.33, 8.64, 27.04], [-0.39, 13.68, 27.54], [-1.47, 2.26, 27.77], [1.16, 6.12, 48.85], [-2.63, 13.32, 48.1], [-1.42, 10.26, 47.9], [1.07, 3.95, 47.43], [-1.04, 12.21, 46.17], [1.32, 6.0, 45.77], [-0.54, 9.63, 45.63], [-3.59, 11.78, 45.45], [-1.1, 12.26, 43.44], [2.1, 5.46, 43.31], [0.22, 9.1, 43.09], [-3.65, 11.82, 42.73], [0.5, 11.11, 41.39], [2.95, 4.91, 41.02], [-2.09, 10.71, 40.78], [0.81, 8.66, 40.33], [0.29, 11.25, 38.61], [1.1, 6.22, 38.17], [-3.95, 12.02, 37.93], [0.6, 8.8, 37.55], [2.66, 5.11, 36.21], [0.88, 10.81, 35.86], [-3.09, 11.46, 35.62], [0.12, 4.68, 35.5], [2.59, 5.18, 33.48], [1.58, 10.3, 33.38], [-2.3, 10.88, 32.94], [0.05, 4.75, 32.73], [-2.01, 13.11, 31.49], [2.47, 9.68, 31.01], [1.69, 3.61, 30.78], [-1.87, 10.69, 30.31], [3.24, 9.1, 48.85], [-0.54, 16.3, 48.1], [0.66, 13.24, 47.9], [3.16, 6.93, 47.43], [1.05, 15.19, 46.17], [3.41, 8.98, 45.77], [1.55, 12.61, 45.63], [-1.5, 14.76, 45.45], [0.98, 15.24, 43.44], [4.19, 8.44, 43.31], [2.31, 12.08, 43.09], [-1.56, 14.8, 42.73], [2.59, 14.09, 41.39], [5.04, 7.89, 41.02], [0.0, 13.7, 40.78], [2.9, 11.64, 40.33], [2.37, 14.23, 38.61], [3.18, 9.21, 38.17], [-1.86, 15.0, 37.93], [2.68, 11.78, 37.55], [4.75, 8.09, 36.21], [-3.29, 4.85, 35.86], [-1.0, 14.44, 35.62], [2.21, 7.66, 35.5], [4.65, 8.18, 33.48], [-2.54, 4.36, 33.34], [-0.21, 13.96, 33.12], [2.11, 7.74, 32.76], [-0.02, 16.04, 31.42], [-1.68, 3.74, 31.02], [3.71, 6.62, 30.86], [0.1, 13.76, 30.05], [-0.93, 3.13, 48.85], [-4.71, 10.34, 48.1], [-3.51, 7.28, 47.9], [5.25, 9.91, 47.43], [-3.13, 9.23, 46.17], [-0.77, 3.02, 45.77], [-2.63, 6.65, 45.63], [-5.68, 8.79, 45.45], [-3.19, 9.28, 43.44], [0.01, 2.48, 43.31], [-1.87, 6.12, 43.09], [-5.74, 8.84, 42.73], [-1.59, 8.13, 41.39], [0.86, 1.93, 41.02], [-4.17, 7.73, 40.78], [-1.28, 5.68, 40.33], [-1.8, 8.27, 38.61], [-0.99, 3.24, 38.17], [-6.04, 9.04, 37.93], [-1.49, 5.82, 37.55], [0.57, 2.13, 36.21], [-1.2, 7.83, 35.86], [-5.18, 8.48, 35.62], [4.3, 10.64, 35.5], [0.46, 2.2, 33.46], [-0.47, 7.31, 33.36], [-4.4, 7.95, 33.0], [4.15, 10.72, 32.77], [-4.32, 9.97, 31.41], [0.44, 6.69, 31.0], [5.67, 9.62, 30.87], [-4.5, 8.05, 29.67]], "largest_force_eV_per_A": 0.042}, "run_times": ["structure search with the learned potential PET-MAD and D3 (176 atoms): 245 s on 16 vCPUs (AMD EPYC).", "r²SCAN+rVV10 potentials and edges of a bulk crystal in our DFT code (4 atoms): 5 s on 16 vCPUs (AMD EPYC).", "HSE06 band edges of a bulk crystal in our DFT code (4 atoms): 8 s on 16 vCPUs (AMD EPYC).", "r²SCAN+rVV10 relaxation of a slab in our DFT code, 3 runs (80 to 176 atoms): 39 to 1,295 s each on 16 vCPUs (AMD EPYC, Intel Xeon).", "r²SCAN+rVV10 single point of a slab in our DFT code (176 atoms): 693 s on 60 vCPUs (Intel Xeon).", "r²SCAN+rVV10 single point of a slab in our DFT code, 2 runs (80 to 96 atoms): 115 to 172 s each on 16 vCPUs (AMD EPYC, Intel Xeon)."]}